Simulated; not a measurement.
{"formula": "Ca4MgAg", "space_group": "F-43m", "property": "orbital make-up of the electronic states", "method": {"name": "r²SCAN, with Löwdin's projections of the states", "program": "our DFT code", "known_error": "In our tests on 61 crystals, our DFT code and VASP agreed within 0.05 eV on a centre and 1 point on a share nine times in ten, but another choice of orbitals often changes a share by 10 to 60% of itself, and typically moves a centre by 0.1 eV, or by 0.3 for an early metal's d and 0.7 for a metal's p."}, "notes": ["Our DFT code projects the states on free atoms' orbitals, made orthogonal by Löwdin's method, and our own script averages over energy, so counts and shares are approximate.", "A shell's centre is the mean energy of the middle 80% of its filled states, over all its element's atoms, and its marks are the means around their 10% and 90% points. Its count includes its share of the bonds, so a formally empty shell has one too.", "Energies are from the Fermi level, and states are counted down to −12 eV. A shell may have gaps between its marks, so its centre is a mean and needn't be a level. Weight in a distant band can pull a mark far out, and the centre too.", "Densities of states are of both spins, and are converged to about 5%, except beside narrow peaks and in dips. Those at the Fermi level are averaged over about 0.1 eV, so beside a steep edge they take in its tail.", "The empty d shell of Ca is projected on for the shares, and not for the counts.", "The d shell of Ca is wide enough to take in part of the neighbours' states, so its weight at the Fermi level can be too high."], "caution": "Some of these results are doubtful; see the notes after them.", "structure": {"cell": {"a": 14.765}, "sites": [["Ca", "16e", 0.1009, 0.1009, 0.1009], ["Ca", "24f", 0.3112, 0, 0], ["Ca", "24g", 0.555, 0.25, 0.25], ["Mg", "16e", 0.3275, 0.3275, 0.3275], ["Ag", "16e", 0.892, 0.892, 0.892]], "relaxed_in": "r²SCAN", "starting_structure": "a guess, made by putting other elements into another crystal's structure, and relaxing or resizing it with learned potentials"}, "values": {"filled_shells": {"Ag 4d": {"electrons_per_atom": 9.9, "centre_eV": -5.17, "lower_mark_eV": -5.3, "upper_mark_eV": -5.1}}, "states_at_the_fermi_level_per_eV_per_atom": 0.93, "mean_states_per_eV_per_atom_in_ranges_from_the_fermi_level": {"−1.5 to 0 eV": 0.58, "−0.3 to 0 eV": 0.84, "0 to 0.3 eV": 0.94, "0 to 1.5 eV": 0.98}, "shares_at_the_fermi_level_percent": {"Ca 3d": 56, "the rest": 43}, "states_at_the_fermi_level_per_eV_per_atom_of_its_element": {"Ca 3d": 0.78, "Ag 4d": 0.024}}, "ground_state": {"method": "r²SCAN", "program": "our DFT code", "energy_above_hull_meV_per_atom": 0, "magnetic_order": "none"}, "notes_on_the_results": {"notes": ["Within 1.5 eV of the Fermi level the density of states, per eV and atom and averaged over about 0.1 eV, is highest (1.37) at +1.20 eV. Within 1.5 eV of the Fermi level it is lowest (0.30) at +0.90 eV.", "The rest of the states lies in shells that aren't named, such as most elements' outer s, or in no orbital, as between the atoms. At the Fermi level it is so large that the named shells are a poor description. Most metals' empty p shells aren't projected on, so their neighbours' counts and shares take in part of that weight.", "The remaining notes are on the crystal's structure and ground state.", "Learned potentials relaxed some other structures of this formula and put them higher, and DFT didn't calculate them, so one may still be lower."]}, "run_times": {"this_property": ["Our DFT code, r²SCAN single point with density of states, 2 runs (24 atoms, 4×4×4 k-mesh, 8×8×8 k-mesh for the density of states): 70 to 74 s each on 16 vCPUs (AMD EPYC).", "Of these, the runs added for the analysis of the shells (methods run: r²SCAN) used 19 vCPU-minutes.", "Of these, the runs added for the analysis of the Fermi level (methods run: r²SCAN) used 20 vCPU-minutes.", "A calculation may also rest on runs that weren't added for it."]}}